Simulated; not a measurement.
{"property": "local vibrational modes of a defect", "host": "bixbyite Sc₂O₃", "formula": "Sc2O3", "defect": "N on a site of O paired with a vacancy of Sc", "symbol": "N_O–v_Sc", "charge": "+4", "space_group_of_the_host": "Ia-3", "series": ["Local modes of N on a site of O paired with another defect, in bixbyite Sc₂O₃", "Local modes of N_O–v_Sc in bixbyite Sc₂O₃, by charge", "Local modes of N_O–v_Sc(+4) across hosts"], "method": "Every value is calculated by DFT, and not measured, in the plane-wave PAW program VASP 6.6.1, and is in the meta-GGA r²SCAN unless it's under another method's name. The cell has 80 sites, on the lattice of r²SCAN in our DFT code, with one mean-value k-point, a cutoff of 500 eV and the PAW files N_GW_new, O_GW_new and Sc_sv_GW. Its charge has a uniform background, and its forces no correction for that. Each run began with a rough one in PBEsol, from neutral atoms, whose mismatch in charge can set off a BRMIX warning there. The form and spin that it starts from were the lowest at this charge in HSE06, in a search of many sites, shapes and spins in our DFT code, on an earlier build, in which this charge is stable for some Fermi levels. That leaves out states whose carrier spreads into the host's bands. Such a search misses a lower form in about 4% of cases. r²SCAN relaxed that start, and moved the light atom (N#1) by ±0.02 Å along three axes. The other force constants began as the perfect supercell's in r²SCAN, with guessed springs for new bonds. Those that a local mode needs were then calculated, by further moves along it, until at least 95% of it lay along calculated moves. That analysis is by our own code. To compare methods, the screened hybrid HSE06 and the GGAs PBEsol and RPBE were each set to relax the defect in that cell, and to move it there along the highest of those modes, up to three (only the highest of a degenerate set), allowing for a small change in their shape. All keep that one lattice. Each method's own would change its values. There is no dispersion term, spin–orbit coupling, temperature or zero-point expansion of the lattice.", "lab_check": "For modes of heavier atoms, r²SCAN passed a check against 45 measured lines in semiconductors, with none in an oxide. It found no mode for one. Its harmonic values of the rest were 2.0% off on average and 9% at worst, and its changes between defects in one host were 8% off, with the right sign in 269 of the 270 that were over 3%. HSE06 was about 2% off, and PBEsol and RPBE 3 to 4% too low. Over both H and heavier atoms, 45 isotope shifts were 4.6% off. Most of the measured lines were read in abstracts, reviews and tables, and no mode in a gap of the host's bands was among them.", "known_error": "In 95 defects in oxides, nitrides and other crystals with wide gaps, a cell of about twice this size changed local modes by 0.5% on average and 2.6% at most, but for one that relaxed otherwise. A 2×2×2 k-mesh changed those of about 120 defects by 0.2% on average and 3% at most. Harder PAW files at 950 eV changed 115 defects' modes by 0.5% on average and 7% at most. Moving every atom changed three defects' by at most 0.2%. A mode near a band's edge can count as local in one cell and not in another, and one can be missed if it's weakly localised, above all in a gap, or if it lies mostly on a displaced neighbour. Under 1,000 cm⁻¹ HSE06's values, which come from its forces, are now and then rough. ", "definitions": "A local mode here lies outside the perfect crystal's phonon bands (over 1% above their top, or in a gap and 2.5% clear of them), and has at least 30% of its kinetic energy on the light atoms and their neighbours. The defect's other atoms may have modes of their own, which are given apart, and only where they were calculated and lie over 2% above the bands. The point group is that of the atoms within about 3 Å of the defect, to 0.05 Å. Modes that it makes degenerate are given as one, at their mean, since the cell's shape and its k-points can split them, and can lower the point group too. Wavenumbers are harmonic unless they're called anharmonic, and are for each element's commonest isotope. Whether a mode shows in infrared absorption or Raman scattering isn't calculated. A light atom's force constants and own wavenumbers are with every other atom held, along its three principal axes, and aren't lines of a spectrum. Its quartiles are those of the wavenumbers among which its kinetic energy along that axis is shared once all atoms move. Inside the host's bands these are rough, since they rest mostly on the perfect crystal's force constants, and are no sharp lines. A small v is a vacancy.", "structure_in_r²SCAN": {"shape": "One N lies between the sites, with 3 O at 1.23 to 1.28 Å and 1 Sc at 2.84 Å. A 4-fold site of O is empty, 2.65 Å from the N. A 6-fold site of Sc is empty, 1.01 Å from the N. The two empty sites are 2.08 Å apart. Of the host's other atoms, these have drawn apart: Sc–O from 2.12 to 2.97 Å and Sc–O from 2.16 to 3.03 Å.", "point_group": "C1", "atoms_Å": {"N#1": "0.000 0.000 0.000", "O#2": "0.401 -0.269 1.131", "O#3": "-0.109 1.167 -0.422", "O#4": "-0.399 -0.931 -0.788", "Sc#5": "-1.564 0.381 -2.337"}, "largest_force_left_eV/Å": 0.008}, "electrons_in_r²SCAN": {"net_spin_μB": 0, "least_gap_within_one_spin_at_the_k_point_eV": 1.89, "energies_of_other_net_spins_above_it_unrelaxed_eV": {"2 μB": 2.66}}, "top_of_the_host's_phonon_bands_in_r²SCAN": "703 cm⁻¹, from the force constants of a perfect cell of 160 sites. Those lack the long-range field of the longest longitudinal optical waves, which may lie higher, or in a gap. Without that field a gap among the optical bands can also close, and a mode in it then isn't listed.", "local_modes": [{"r²SCAN_wavenumber_cm⁻¹": 1499, "degeneracy": 1, "lies": "113% above the host's phonon bands", "shares_of_its_kinetic_energy": {"N#1": 0.71, "O#2": 0.2, "O#3": 0.08}, "moves_for_a_longest_of_1": {"N#1": "-0.27 0.52 -0.81", "O#2": "0.17 -0.13 0.45", "O#3": "0.02 -0.28 0.14", "O#4": "0.02 -0.02 0.09"}, "changes_of_bonds_with_those_moves": {"N#1–O#2": 1.44, "N#1–O#3": -1.1, "N#1–O#4": -0.25, "N#1–Sc#5": -0.9}, "direction_of_N#1's_move": "20° from a ⟨110⟩ direction", "isotopes_in_r²SCAN": [{"change": "¹⁵N in place of ¹⁴N at N#1", "wavenumber_cm⁻¹": 1464, "shift_cm⁻¹": -35.6}, {"change": "¹⁸O in place of ¹⁶O at O#2", "wavenumber_cm⁻¹": 1484, "shift_cm⁻¹": -15.6}], "by_method_cm⁻¹": {"r²SCAN": 1499, "HSE06": 1593, "PBEsol": 1491, "RPBE": 1453}, "methods'_range_as_%_of_their_mean": 9.3}, {"r²SCAN_wavenumber_cm⁻¹": 1347, "degeneracy": 1, "lies": "92% above the host's phonon bands", "shares_of_its_kinetic_energy": {"N#1": 0.68, "O#3": 0.17, "O#2": 0.08, "O#4": 0.07}, "moves_for_a_longest_of_1": {"N#1": "0.23 0.86 0.45", "O#2": "-0.12 -0.04 -0.29", "O#3": "0.00 -0.45 0.08", "O#4": "-0.08 -0.24 -0.16"}, "changes_of_bonds_with_those_moves": {"N#1–O#2": -0.6, "N#1–O#3": -1.09, "N#1–O#4": 1.27, "N#1–Sc#5": 0.39}, "direction_of_N#1's_move": "22° from a ⟨110⟩ direction", "isotopes_in_r²SCAN": [{"change": "¹⁵N in place of ¹⁴N at N#1", "wavenumber_cm⁻¹": 1316, "shift_cm⁻¹": -30.6}, {"change": "¹⁸O in place of ¹⁶O at O#3", "wavenumber_cm⁻¹": 1335, "shift_cm⁻¹": -12.1}], "by_method_cm⁻¹": {"r²SCAN": 1347, "HSE06": 1421, "PBEsol": 1326, "RPBE": 1294}, "methods'_range_as_%_of_their_mean": 9.4}, {"r²SCAN_wavenumber_cm⁻¹": 1071, "degeneracy": 1, "lies": "52% above the host's phonon bands", "motion": "It's mostly a motion of other atoms, with under a tenth of its kinetic energy on N#1.", "shares_of_its_kinetic_energy": {"O#4": 0.4, "O#3": 0.3, "O#2": 0.25, "N#1": 0.05}, "moves_for_a_longest_of_1": {"N#1": "0.15 0.25 0.22", "O#2": "0.24 -0.25 0.71", "O#3": "-0.10 0.79 -0.31", "O#4": "-0.30 -0.77 -0.56"}, "changes_of_bonds_with_those_moves": {"N#1–O#2": 0.59, "N#1–O#3": 0.71, "N#1–O#4": 1.36, "N#1–Sc#5": 0.23}, "isotopes_in_r²SCAN": [{"change": "¹⁵N in place of ¹⁴N at N#1", "wavenumber_cm⁻¹": 1069, "shift_cm⁻¹": -1.9}], "by_method_cm⁻¹": {"r²SCAN": 1071, "HSE06": 1136, "PBEsol": 1058, "RPBE": 1033}, "methods'_range_as_%_of_their_mean": 9.6}, {"r²SCAN_wavenumber_cm⁻¹": 776, "degeneracy": 1, "lies": "10% above the host's phonon bands", "shares_of_its_kinetic_energy": {"N#1": 0.64, "O#4": 0.14, "O#3": 0.11, "O#2": 0.1}, "moves_for_a_longest_of_1": {"N#1": "0.89 -0.03 -0.46", "O#2": "-0.35 0.03 -0.10", "O#3": "-0.22 0.18 0.27", "O#4": "-0.24 -0.21 0.30"}, "changes_of_bonds_with_those_moves": {"N#1–Sc#5": 0.12}, "direction_of_N#1's_move": "18° from a ⟨110⟩ direction", "isotopes_in_r²SCAN": [{"change": "¹⁵N in place of ¹⁴N at N#1", "wavenumber_cm⁻¹": 762, "shift_cm⁻¹": -14.5}]}, {"r²SCAN_wavenumber_cm⁻¹": 746, "degeneracy": 1, "lies": "6% above the host's phonon bands", "shares_of_its_kinetic_energy": {"O#4": 0.39, "O#3": 0.22, "O#2": 0.18, "N#1": 0.17}, "moves_for_a_longest_of_1": {"N#1": "0.68 -0.17 0.14", "O#2": "0.06 0.06 0.67", "O#3": "-0.34 -0.57 -0.34", "O#4": "-0.30 0.80 -0.52"}, "changes_of_bonds_with_those_moves": {"N#1–O#2": 0.24, "N#1–O#3": -0.13, "N#1–Sc#5": 0.53}, "isotopes_in_r²SCAN": [{"change": "¹⁵N in place of ¹⁴N at N#1", "wavenumber_cm⁻¹": 739, "shift_cm⁻¹": -6.5}]}], "modes_above_the_bands_on_the_defect's_other_atoms": [{"r²SCAN_wavenumber_cm⁻¹": 732, "atom_with_the_largest_share": "O (24%), 4.4 Å from the nearest light atom, with Sc at 1.94 Å, Sc at 2.09 Å, Sc at 2.14 Å and Sc at 2.20 Å"}], "light_atoms_in_r²SCAN": [{"atom": "N#1", "neighbours_Å": {"O#2": 1.23, "O#3": 1.246, "O#4": 1.283, "Sc#5": 2.837}, "principal_axes": [{"axis": "0.26 -0.53 0.80", "force_constant_eV/Å²": 84.3, "own_wavenumber_cm⁻¹": 1280, "quartiles_cm⁻¹": [750, 1500, 1500]}, {"axis": "0.24 0.84 0.48", "force_constant_eV/Å²": 68.0, "own_wavenumber_cm⁻¹": 1149, "quartiles_cm⁻¹": [710, 1350, 1350]}, {"axis": "0.93 -0.07 -0.35", "force_constant_eV/Å²": 23.7, "own_wavenumber_cm⁻¹": 678, "quartiles_cm⁻¹": [750, 780, 780]}]}], "bonds_by_method_Å": {"mean from N#1 to O#2 and O#3": {"r²SCAN": 1.238, "HSE06": 1.227, "PBEsol": 1.244, "RPBE": 1.25}}, "host_crystal": {"primitive_cell_Å": ["4.9169 4.9169 4.9169", "4.9169 -4.9169 -4.9169", "-4.9169 4.9169 -4.9169"], "supercell_matrices": {"80 sites": [[1, 0, 1], [0, 1, 1], [-1, -1, 0]]}}, "run_times": ["r²SCAN relaxation, force constants and local modes, in VASP, in the small cell (79 atoms): 7,661 s on 16 vCPUs (AMD EPYC).", "HSE06 relaxation and displacements, in VASP, in the small cell (79 atoms): 9,370 s on 32 vCPUs (AMD EPYC).", "PBEsol relaxation and displacements, in VASP, in the small cell (79 atoms): 1,242 s on 16 vCPUs (Intel Xeon).", "RPBE relaxation and displacements, in VASP, in the small cell (79 atoms): 1,721 s on 16 vCPUs (AMD EPYC).", "r²SCAN single point at another spin, in VASP, in the small cell (79 atoms): 328 s on 16 vCPUs (Intel Xeon)."]}